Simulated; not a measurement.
{"series": "Covers on the 1.10 nm (111) film of Rh (fcc)", "what_changes": "the element on its upper face, at 8.0 atoms per nm²", "about": "These values are gathered from the members' own records, and the series may have further members that aren't given here. A pair of members is compared in the methods that have both. The methods disagree on it if two put it in opposite orders, each by more than any stated margin, and it's otherwise too close to tell if one is within that margin. Signs are counted likewise. A percentage is null where the mean size is within the margin. Agreement between methods doesn't show that they're right.", "quantities": [{"quantity": "the change in the ballistic conductance along [10-1], in % of the bare film's", "methods_and_checks": ["Plane-wave DFT in VASP, for perfect, free-standing cuts through the crystal, relaxed in r²SCAN, and scaled to each other method's lattice. The cover has one atom in every 2 repeats of the bare film, or 8.0 per nm². It's perfectly ordered, so it changes the bands but scatters nothing. Its atoms lie 2.7 Å apart, in rows that are 4.7 Å apart and run at 60° to [10-1] and 30° to [1-21]. Sizes are nominal. The ballistic conductance counts the open channels at 300 K, and isn't a resistivity. It hasn't been checked against measurements."], "members": [{"member": "Cl", "note": "It has moments in r²SCAN, unlike the bulk in these runs. r²SCAN tends to overestimate a metal's moments, so they may be too large or spurious. Only r²SCAN's values are of a state with spin, as the other methods' final runs have none, which is part of their spread. In r²SCAN its moments gain under 5 meV, and weren't checked on denser k-points, so the state with no spin may be as low. Cl atoms this close in their rows probably repel one another, so they bind more weakly than in a sparser cover, and their overlap may be much of the change in conductance. In r²SCAN two starts ended in different states of the spins. Of the bare film. The methods differ by over half on the largest moment, which is part of their spread.", "r²SCAN": -20.0, "PBEsol": -22.0, "RPBE": -22.0}, {"member": "F", "note": "In r²SCAN two starts ended in different states of the spins. Of the bare film. It has moments in r²SCAN, unlike the bulk in these runs. r²SCAN tends to overestimate a metal's moments, so they may be too large or spurious. Of the bare film. The methods differ by over half on the largest moment, which is part of their spread.", "r²SCAN": -16.0, "PBEsol": -20.0, "RPBE": -20.0}, {"member": "H", "note": "It has moments in r²SCAN, unlike the bulk in these runs. r²SCAN tends to overestimate a metal's moments, so they may be too large or spurious. The methods differ by over half on the largest moment, which is part of their spread.", "r²SCAN": -7.0, "PBEsol": -11.0, "RPBE": -10.0}, {"member": "N", "note": "It has moments in r²SCAN, unlike the bulk in these runs. r²SCAN tends to overestimate a metal's moments, so they may be too large or spurious. The methods differ by over half on the largest moment, which is part of their spread. In r²SCAN the cover is unstable to its molecules at this coverage.", "r²SCAN": -12.0, "PBEsol": -18.0, "RPBE": -16.0}, {"member": "O", "note": "It has moments in r²SCAN, unlike the bulk in these runs. r²SCAN tends to overestimate a metal's moments, so they may be too large or spurious. The methods differ by over half on the largest moment, which is part of their spread.", "r²SCAN": -15.0, "PBEsol": -18.0, "RPBE": -18.0}], "agreement": {"margin": 3.0, "all methods": {"on_each_member's_sign": {"agree": 5, "disagree": 0}, "on_each_pair's_order": {"agree": 6, "disagree": 0, "too_close_to_tell": 4}}, "PBEsol against r²SCAN": {"on_each_member's_sign": {"agree": 5, "disagree": 0}, "on_each_pair's_order": {"agree": 6, "disagree": 0, "too_close_to_tell": 4}, "mean_difference": -3.8, "mean_absolute_difference_as_percent_of_the_mean_size": 27.1, "mean_absolute_difference_in_changes_between_members_as_percent_of_their_mean_size": 30.0}, "RPBE against r²SCAN": {"on_each_member's_sign": {"agree": 5, "disagree": 0}, "on_each_pair's_order": {"agree": 7, "disagree": 0, "too_close_to_tell": 3}, "mean_difference": -3.2, "mean_absolute_difference_as_percent_of_the_mean_size": 22.9, "mean_absolute_difference_in_changes_between_members_as_percent_of_their_mean_size": 16.7}}}, {"quantity": "the change in the ballistic conductance along [1-21], in % of the bare film's", "methods_and_checks": ["Plane-wave DFT in VASP, for perfect, free-standing cuts through the crystal, relaxed in r²SCAN, and scaled to each other method's lattice. The cover has one atom in every 2 repeats of the bare film, or 8.0 per nm². It's perfectly ordered, so it changes the bands but scatters nothing. Its atoms lie 2.7 Å apart, in rows that are 4.7 Å apart and run at 60° to [10-1] and 30° to [1-21]. Sizes are nominal. The ballistic conductance counts the open channels at 300 K, and isn't a resistivity. It hasn't been checked against measurements."], "members": [{"member": "Cl", "note": "It has moments in r²SCAN, unlike the bulk in these runs. r²SCAN tends to overestimate a metal's moments, so they may be too large or spurious. Only r²SCAN's values are of a state with spin, as the other methods' final runs have none, which is part of their spread. In r²SCAN its moments gain under 5 meV, and weren't checked on denser k-points, so the state with no spin may be as low. Cl atoms this close in their rows probably repel one another, so they bind more weakly than in a sparser cover, and their overlap may be much of the change in conductance. In r²SCAN two starts ended in different states of the spins. Of the bare film. The methods differ by over half on the largest moment, which is part of their spread.", "r²SCAN": -15.0, "PBEsol": -18.0, "RPBE": -17.0}, {"member": "F", "note": "In r²SCAN two starts ended in different states of the spins. Of the bare film. It has moments in r²SCAN, unlike the bulk in these runs. r²SCAN tends to overestimate a metal's moments, so they may be too large or spurious. Of the bare film. The methods differ by over half on the largest moment, which is part of their spread.", "r²SCAN": -14.0, "PBEsol": -19.0, "RPBE": -18.0}, {"member": "H", "note": "It has moments in r²SCAN, unlike the bulk in these runs. r²SCAN tends to overestimate a metal's moments, so they may be too large or spurious. The methods differ by over half on the largest moment, which is part of their spread.", "r²SCAN": -4.0, "PBEsol": -8.0, "RPBE": -7.0}, {"member": "N", "note": "It has moments in r²SCAN, unlike the bulk in these runs. r²SCAN tends to overestimate a metal's moments, so they may be too large or spurious. The methods differ by over half on the largest moment, which is part of their spread. In r²SCAN the cover is unstable to its molecules at this coverage.", "r²SCAN": -9.0, "PBEsol": -16.0, "RPBE": -14.0}, {"member": "O", "note": "It has moments in r²SCAN, unlike the bulk in these runs. r²SCAN tends to overestimate a metal's moments, so they may be too large or spurious. The methods differ by over half on the largest moment, which is part of their spread.", "r²SCAN": -10.0, "PBEsol": -14.0, "RPBE": -13.0}], "agreement": {"margin": 3.0, "all methods": {"on_each_member's_sign": {"agree": 5, "disagree": 0}, "on_each_pair's_order": {"agree": 6, "disagree": 0, "too_close_to_tell": 4}}, "PBEsol against r²SCAN": {"on_each_member's_sign": {"agree": 5, "disagree": 0}, "on_each_pair's_order": {"agree": 6, "disagree": 0, "too_close_to_tell": 4}, "mean_difference": -4.6, "mean_absolute_difference_as_percent_of_the_mean_size": 44.2, "mean_absolute_difference_in_changes_between_members_as_percent_of_their_mean_size": 33.3}, "RPBE against r²SCAN": {"on_each_member's_sign": {"agree": 5, "disagree": 0}, "on_each_pair's_order": {"agree": 7, "disagree": 0, "too_close_to_tell": 3}, "mean_difference": -3.4, "mean_absolute_difference_as_percent_of_the_mean_size": 32.7, "mean_absolute_difference_in_changes_between_members_as_percent_of_their_mean_size": 25.9}}}]}